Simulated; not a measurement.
{"material": "P6₃/mmc Sr(0001) on I-42m Cu₂HgGeS₄(110)", "family": "metals on semiconductors and insulators", "design": {"substrate": "Cu2HgGeS4", "film": "Sr", "fit": 1}, "method": "One abrupt interface between two stoichiometric slabs in vacuum, at 0 K, with the film strained to the substrate. Indices are on the axes of each space group's standard setting. Each crystal was relaxed beforehand in r²SCAN+rVV10 in VASP. The learned potential PET-MAD ranked its faces and endings, and with D3 chose the arrangement, and but for magnetic metals and some other magnets set the film's thinning and inner displacements and each slab's far face, which DFT holds as they are. r²SCAN+rVV10 in our DFT code (PAW, 480 eV, dipole correction) relaxed up to 6 Å on each side of the interface, and the same atoms of each slab alone, for up to three pairs of endings. The values are those of the pair with the highest work of separation less the cost of its two cuts, which is the potential's less what the bare slabs gain in DFT. Band edges are those of the unstrained bulk crystals in HSE06, plus any spin–orbit shift from r²SCAN in VASP, lined up by the atoms' potentials in each slab's middle, and followed to the interface along any field there.", "check_against_measurements": {"summary": "The barriers were compared with published measurements on 249 pairs, whatever face was measured and with a pair's two barriers related by its measured gap, and were 0.45 eV off for electrons and 0.53 for holes (root mean square), with the largest misses on wide gaps. Their differences between two substrates under one metal beat predicting none, though for electrons only narrowly without the gaps of over 5 eV, but those between two metals on one substrate didn't: they were 0.44 eV off against 0.38, though 70% of those measured at 0.2 eV or more had the right sign. The works were compared with those of 62 pairs, mostly from liquid drops on ceramics or glass and then raised by 28% (the median by which the solid metals' calculated surface energies exceed their liquids' measured surface tensions), and were 0.76 J/m² too high on average, most of all on nitrides, SiC and diamond, and their differences were worse than predicting none (1.04 against 0.54 J/m²). The dipole is unchecked. Where two metals' barriers were calculated to differ by 0.65 eV or more, the measured difference was typically a third of that, so a ranking of metals is the calculation's, and may not hold in real contacts. The 25 electron barriers that were calculated at 0.6 eV or less, with 1.5 eV or more for holes, were 0.5 eV too low on average. About a fifth of the library was added after this comparison: most of its magnets, ordered alloys and semimetals, every crystal of over 24 atoms, and those with Pr, Nd or a noble gas. Eleven electron barriers with those metals, seven of them Cr's, were then 0.77 eV off, or 0.43 without Cr on BN, which was 2.2 eV too low. Three more were stopped unfinished.", "properties": {"electron barrier": {"bar": "missed, with an error in a change of substrate of 0.63 eV, against a bar of 0.40 and 1.31 for predicting no change", "least_change_taken_as_resolved": "0.65 eV"}, "hole barrier": {"bar": "missed, with an error in a change of substrate of 0.80 eV, against a bar of 0.40 and 1.71 for predicting no change", "least_change_taken_as_resolved": "0.8 eV"}}, "failed": {"a barrier's change between two metals on one substrate": "an error of 0.44 eV, against a bar of 0.40 and 0.38 for predicting no change", "work of separation": "an error in a change of 1.04 J/m², against a bar of 0.45 and 0.54 for predicting no change"}}, "known_limit": "Against measurements of liquid metals on crystals with a gap, this method's works of separation did worse than predicting no change. They are those of ideal, clean faces, and can be many times the measured ones, above all on diamond, SiC and nitrides. Our DFT code often warns that a k-mesh, which is shifted off Γ, lacks the crystal's symmetry. For 107 bulk crystals with that warning, the HSE06 gaps were within 0.1 eV of VASP's. Its effect on the slabs is untested.", "warnings": ["Spin–orbit coupling may close or invert Cu₂HgGeS₄'s gap, which these edges don't allow for, so they may be out by a few tenths of an eV.", "Nothing tests how far the two crystals would react in time, or whether this interface could be grown. Other faces, endings or oxygen contents can give very different values."], "caution": "Some of these results are doubtful; see the notes after them.", "substrate": {"formula": "Cu2HgGeS4", "space_group": "I-42m", "lattice_lengths_A": [5.491, 5.491, 10.44], "face": "(110)", "cells_in_the_ending": 1, "outer_planes_before_relaxing": "CuS, HgGeS₂ at 1.9 Å (the cut goes through a plane of Cu₂S₂, and leaves it partly filled, with CuS)", "on_the_relaxed_bare_face": "each element's outermost atom lies at a depth of 0.0 Å for S, 0.8 Å for Cu, 1.9 Å for Ge and 2.4 Å for Hg", "hse06_gap_eV": 1.08, "r2scan_rvv10_gap_without_spin_orbit_coupling_eV": 0.31, "spin_orbit_coupling_included": true, "bare_ionisation_energy_eV": 6.08, "bare_electron_affinity_eV": 5.0}, "film": {"formula": "Sr", "space_group": "P6_3/mmc", "lattice_lengths_A": [4.275, 4.275, 7.102], "face": "(0001)", "cells_in_the_ending": 1, "outer_planes_before_relaxing": "Sr, Sr at 3.6 Å", "note": "The lattice lengths are the unstrained crystal's, and the bare levels the strained film's.", "bare_work_function_eV": 2.6}, "fit": "7 cells of Sr(0001) on 3 of Cu₂HgGeS₄(110), with [1-100] along [1-10], in 121.6 Å² and 172 atoms; the film is strained by +4.9% and +4.7% in the plane and −1.9% along its normal", "values": {"electron_barrier_eV": 0.48, "hole_barrier_eV": 0.6, "work_of_separation_J_per_m2": 2.6, "shortest_distance_across_A": 2.8, "interface_dipole_eV": -2.88}, "standard_errors": {"electron_barrier_eV": 0.2, "hole_barrier_eV": 0.2, "interface_dipole_eV": 0.2}, "definitions": {"electron_barrier_eV": "The substrate's conduction edge less the Fermi level.", "hole_barrier_eV": "The Fermi level less the substrate's valence edge.", "work_of_separation_J_per_m2": "The energy to part the interface into two relaxed slabs, with the film still strained.", "shortest_distance_across_A": "The shortest distance between an atom of the substrate and one of the film.", "interface_dipole_eV": "How far joining raises the film's levels against the substrate's, from where a common vacuum level puts them.", "standard_errors": "Rough allowances for tied endings, a field in a slab, charge in r²SCAN's bands or a semimetal's gap on the k-mesh. They aren't statistical, and leave out the method's own error."}, "search": ["the learned potential PET-MAD, with D3's dispersion, relaxed 32 placings, and has a work of separation of 2.64 J/m² for this one", "Cu₂HgGeS₄ ends, before relaxing and in one cell of its face, in CuS, HgGeS₂ at 1.9 Å (the cut goes through a plane of Cu₂S₂, and leaves it partly filled, with CuS)", "Sr ends, before relaxing and in one cell of its face, in Sr, Sr at 3.6 Å"], "other_endings": [], "bonding": "shortest distance across 2.80 Å (Sr–S, the film's atom first); contacts within 1.17 times their covalent radii and 0.7 Å of both atoms' shortest: Sr–S 14.8 per nm² at 2.80–3.26 Å, Sr–Cu 4.1 per nm² at 2.97–3.20 Å, Sr–Hg 5.8 per nm² at 3.06–3.41 Å, Sr–Ge 2.5 per nm² at 3.07–3.28 Å", "structure": {"cell_A": [[4.635, 6.231, 0.0], [-14.882, 6.231, 0.0], [0.0, 0.0, 48.0]], "symbols": "Cu S Hg Ge S S S Cu Cu S Hg Ge S S S Cu Cu S Hg Ge S S S Cu Cu S Hg Ge S S S Cu Cu S Hg Ge S S S Cu Cu S Hg Ge S S S Cu Cu S Hg Ge S S S Cu Cu S Hg Ge S S S Cu Cu S Hg Ge S S S Cu Cu S Hg Ge S S S Cu Cu S Hg Ge S S S Cu Cu S Hg Ge S S S Cu Cu S Hg Ge S S S Cu Cu S Hg Ge S S S Cu Cu S Hg Ge S S S Cu Cu S Hg Ge S S S Cu Cu S Hg Ge S S S Cu Cu S Hg Ge S S S Cu Sr Sr Sr Sr Sr Sr Sr Sr Sr Sr Sr Sr Sr Sr Sr Sr Sr Sr Sr Sr Sr Sr Sr Sr Sr Sr Sr Sr", "substrate_atoms": 144, "positions_from_the_learned_potential_A": [[-4.66, 6.71, 7.5], [-2.72, 6.94, 6.71], [-5.64, 9.33, 9.11], [-8.43, 6.24, 8.59], [-6.25, 6.87, 8.89], [-8.1, 4.01, 8.59], [-2.96, 7.06, 10.46], [-9.38, 9.37, 10.62], [-11.56, 6.19, 10.74], [-7.22, 10.18, 10.89], [-8.38, 6.23, 12.63], [-6.06, 9.35, 12.63], [-8.52, 3.67, 12.63], [-5.97, 7.1, 12.63], [-7.19, 10.19, 14.37], [-5.12, 6.23, 14.57], [-9.31, 9.35, 14.57], [-3.01, 7.08, 14.76], [-6.06, 9.35, 16.51], [-8.38, 6.23, 16.51], [-6.2, 6.79, 16.51], [-8.28, 3.98, 16.51], [-3.01, 7.08, 18.26], [-9.31, 9.35, 18.45], [-5.12, 6.23, 18.45], [-7.19, 10.19, 18.64], [-8.38, 6.23, 20.39], [-6.06, 9.35, 20.39], [-8.52, 3.67, 20.39], [-5.97, 7.1, 20.39], [-7.19, 10.19, 22.14], [-5.12, 6.23, 22.33], [-9.31, 9.35, 22.33], [-3.01, 7.08, 22.53], [-6.06, 9.35, 24.27], [-8.38, 6.23, 24.27], [-6.2, 6.79, 24.27], [-8.28, 3.98, 24.27], [-2.96, 7.03, 26.06], [-9.31, 9.31, 26.17], [-11.62, 6.3, 26.33], [-7.26, 10.27, 26.24], [-8.8, 7.06, 28.83], [-6.4, 9.29, 28.07], [-8.98, 4.12, 27.92], [-6.02, 7.09, 27.84], [-8.27, 10.24, 31.76], [-7.23, 3.44, 28.89], [-11.17, 6.71, 7.5], [-9.23, 6.94, 6.71], [-12.14, 9.33, 9.11], [4.58, 6.24, 8.59], [-12.76, 6.87, 8.89], [-9.97, 10.24, 8.59], [-9.47, 7.06, 10.46], [-1.0, 3.14, 10.62], [1.45, 6.19, 10.74], [1.16, 3.95, 10.89], [-14.88, 6.23, 12.63], [-12.56, 9.35, 12.63], [-10.39, 9.9, 12.63], [-12.47, 7.1, 12.63], [1.18, 3.96, 14.37], [-11.63, 6.23, 14.57], [-0.94, 3.12, 14.57], [-9.51, 7.08, 14.76], [-12.56, 9.35, 16.51], [-14.88, 6.23, 16.51], [-12.7, 6.79, 16.51], [-10.16, 10.22, 16.51], [-9.51, 7.08, 18.26], [-0.94, 3.12, 18.45], [-11.63, 6.23, 18.45], [1.18, 3.96, 18.64], [0.0, 0.0, 20.39], [-12.56, 9.35, 20.39], [-10.39, 9.9, 20.39], [-12.47, 7.1, 20.39], [1.18, 3.96, 22.14], [-11.63, 6.23, 22.33], [-0.94, 3.12, 22.33], [-9.51, 7.08, 22.53], [-12.56, 9.35, 24.27], [0.0, 0.0, 24.27], [-12.7, 6.79, 24.27], [-10.16, 10.22, 24.27], [-9.49, 7.08, 26.06], [-0.85, 3.11, 26.23], [1.38, 6.12, 26.24], [1.29, 3.84, 26.51], [3.95, 6.34, 28.44], [2.34, 3.19, 28.45], [-10.14, 10.06, 28.18], [-12.21, 7.09, 28.56], [-0.01, 3.2, 31.33], [-8.21, 9.71, 29.49], [1.84, 6.71, 7.5], [-0.85, 0.71, 6.71], [-3.77, 3.1, 9.11], [-1.93, 6.24, 8.59], [0.25, 6.87, 8.89], [-1.59, 4.01, 8.59], [-1.09, 0.83, 10.46], [-2.87, 9.37, 10.62], [-5.05, 6.19, 10.74], [-5.35, 3.95, 10.89], [-1.87, 6.23, 12.63], [-4.19, 3.12, 12.63], [-2.01, 3.67, 12.63], [0.54, 7.1, 12.63], [-5.32, 3.96, 14.37], [1.38, 6.23, 14.57], [-2.81, 9.35, 14.57], [-1.14, 0.84, 14.76], [-4.19, 3.12, 16.51], [-1.87, 6.23, 16.51], [0.31, 6.79, 16.51], [-1.78, 3.98, 16.51], [-1.14, 0.84, 18.26], [-7.44, 3.12, 18.45], [1.38, 6.23, 18.45], [-5.32, 3.96, 18.64], [-1.87, 6.23, 20.39], [-4.19, 3.12, 20.39], [-2.01, 3.67, 20.39], [0.54, 7.1, 20.39], [-5.32, 3.96, 22.14], [1.38, 6.23, 22.33], [-7.44, 3.12, 22.33], [-1.14, 0.84, 22.53], [-4.19, 3.12, 24.27], [-1.87, 6.23, 24.27], [0.31, 6.79, 24.27], [-1.78, 3.98, 24.27], [-1.17, 0.85, 25.96], [-2.93, 9.32, 26.28], [-5.0, 6.11, 26.08], [-5.41, 3.91, 26.37], [-2.99, 6.84, 28.88], [-4.18, 2.92, 27.95], [-2.11, 3.78, 28.1], [0.23, 6.98, 28.05], [-5.3, 3.79, 29.86], [-0.93, 2.39, 29.41], [0.4, 7.82, 41.29], [-2.18, 8.1, 37.9], [0.52, 7.8, 34.55], [-2.16, 8.28, 31.58], [-7.83, 4.26, 41.29], [-10.4, 4.54, 37.9], [-7.85, 4.44, 34.55], [-10.25, 4.79, 30.57], [-3.71, 6.04, 41.29], [-6.29, 6.32, 37.9], [-3.8, 6.13, 34.6], [-6.16, 6.57, 30.59], [-11.42, 6.93, 41.29], [-13.99, 7.21, 37.9], [-11.43, 6.82, 34.56], [-13.9, 6.69, 30.98], [-7.3, 8.71, 41.29], [-9.88, 8.99, 37.9], [-7.39, 8.8, 34.15], [-10.68, 8.82, 30.83], [-0.12, 3.37, 41.29], [-2.7, 3.65, 37.9], [-0.01, 3.34, 34.19], [-2.72, 4.21, 31.02], [-10.89, 11.39, 41.29], [1.41, 5.43, 37.9], [-10.89, 11.27, 34.46], [1.34, 5.65, 30.33]], "relaxed_positions_A": [[-4.66, 6.71, 7.5], [-2.72, 6.94, 6.71], [-5.64, 9.33, 9.11], [-8.43, 6.24, 8.59], [-6.25, 6.87, 8.89], [-8.1, 4.01, 8.59], [-2.96, 7.06, 10.46], [-9.38, 9.37, 10.62], [-11.56, 6.19, 10.74], [-7.22, 10.18, 10.89], [-8.38, 6.23, 12.63], [-6.06, 9.35, 12.63], [-8.52, 3.67, 12.63], [-5.97, 7.1, 12.63], [-7.19, 10.19, 14.37], [-5.12, 6.23, 14.57], [-9.31, 9.35, 14.57], [-3.01, 7.08, 14.76], [-6.06, 9.35, 16.51], [-8.38, 6.23, 16.51], [-6.2, 6.79, 16.51], [-8.28, 3.98, 16.51], [-3.01, 7.08, 18.26], [-9.31, 9.35, 18.45], [-5.12, 6.23, 18.45], [-7.19, 10.19, 18.64], [-8.38, 6.23, 20.39], [-6.06, 9.35, 20.39], [-8.52, 3.67, 20.39], [-5.97, 7.1, 20.39], [-7.19, 10.19, 22.14], [-5.12, 6.23, 22.33], [-9.31, 9.35, 22.33], [-3.01, 7.08, 22.53], [-6.06, 9.35, 24.27], [-8.38, 6.23, 24.27], [-6.2, 6.79, 24.27], [-8.28, 3.98, 24.27], [-2.96, 7.04, 26.07], [-9.31, 9.31, 26.18], [-11.65, 6.31, 26.35], [-7.25, 10.27, 26.25], [-8.83, 7.07, 28.78], [-6.43, 9.26, 28.06], [-8.99, 4.09, 27.97], [-6.04, 7.08, 27.85], [-8.29, 10.24, 31.78], [-7.19, 3.44, 28.85], [-11.17, 6.71, 7.5], [-9.23, 6.94, 6.71], [-12.14, 9.33, 9.11], [4.58, 6.24, 8.59], [-12.76, 6.87, 8.89], [-9.97, 10.24, 8.59], [-9.47, 7.06, 10.46], [-1.0, 3.14, 10.62], [1.45, 6.19, 10.74], [1.16, 3.95, 10.89], [-14.88, 6.23, 12.63], [-12.56, 9.35, 12.63], [-10.39, 9.9, 12.63], [-12.47, 7.1, 12.63], [1.18, 3.96, 14.37], [-11.63, 6.23, 14.57], [-0.94, 3.12, 14.57], [-9.51, 7.08, 14.76], [-12.56, 9.35, 16.51], [-14.88, 6.23, 16.51], [-12.7, 6.79, 16.51], [-10.16, 10.22, 16.51], [-9.51, 7.08, 18.26], [-0.94, 3.12, 18.45], [-11.63, 6.23, 18.45], [1.18, 3.96, 18.64], [0.0, 0.0, 20.39], [-12.56, 9.35, 20.39], [-10.39, 9.9, 20.39], [-12.47, 7.1, 20.39], [1.18, 3.96, 22.14], [-11.63, 6.23, 22.33], [-0.94, 3.12, 22.33], [-9.51, 7.08, 22.53], [-12.56, 9.35, 24.27], [0.0, 0.0, 24.27], [-12.7, 6.79, 24.27], [-10.16, 10.22, 24.27], [-9.5, 7.06, 26.06], [-0.86, 3.13, 26.25], [1.38, 6.13, 26.24], [1.29, 3.84, 26.5], [3.93, 6.35, 28.43], [2.35, 3.21, 28.43], [-10.13, 10.05, 28.2], [-12.25, 7.11, 28.55], [-0.03, 3.16, 31.29], [-8.19, 9.67, 29.54], [1.84, 6.71, 7.5], [-0.85, 0.71, 6.71], [-3.77, 3.1, 9.11], [-1.93, 6.24, 8.59], [0.25, 6.87, 8.89], [-1.59, 4.01, 8.59], [-1.09, 0.83, 10.46], [-2.87, 9.37, 10.62], [-5.05, 6.19, 10.74], [-5.35, 3.95, 10.89], [-1.87, 6.23, 12.63], [-4.19, 3.12, 12.63], [-2.01, 3.67, 12.63], [0.54, 7.1, 12.63], [-5.32, 3.96, 14.37], [1.38, 6.23, 14.57], [-2.81, 9.35, 14.57], [-1.14, 0.84, 14.76], [-4.19, 3.12, 16.51], [-1.87, 6.23, 16.51], [0.31, 6.79, 16.51], [-1.78, 3.98, 16.51], [-1.14, 0.84, 18.26], [-7.44, 3.12, 18.45], [1.38, 6.23, 18.45], [-5.32, 3.96, 18.64], [-1.87, 6.23, 20.39], [-4.19, 3.12, 20.39], [-2.01, 3.67, 20.39], [0.54, 7.1, 20.39], [-5.32, 3.96, 22.14], [1.38, 6.23, 22.33], [-7.44, 3.12, 22.33], [-1.14, 0.84, 22.53], [-4.19, 3.12, 24.27], [-1.87, 6.23, 24.27], [0.31, 6.79, 24.27], [-1.78, 3.98, 24.27], [-1.17, 0.86, 25.97], [-2.94, 9.35, 26.29], [-5.01, 6.12, 26.08], [-5.42, 3.91, 26.39], [-2.92, 6.85, 28.85], [-4.18, 2.92, 27.95], [-2.13, 3.82, 28.09], [0.25, 6.98, 28.05], [-5.3, 3.75, 29.87], [-0.88, 2.46, 29.33], [0.46, 7.86, 41.41], [-2.11, 8.14, 38.02], [0.52, 7.76, 34.6], [-2.24, 8.31, 31.63], [-7.76, 4.3, 41.41], [-10.34, 4.58, 38.02], [-7.83, 4.42, 34.64], [-10.25, 4.84, 30.59], [-3.65, 6.08, 41.41], [-6.22, 6.36, 38.02], [-3.78, 6.07, 34.68], [-6.19, 6.55, 30.6], [-11.35, 6.97, 41.41], [-13.93, 7.25, 38.02], [-11.38, 6.85, 34.62], [-13.92, 6.65, 30.98], [-7.24, 8.75, 41.41], [-9.82, 9.03, 38.02], [-7.23, 8.77, 34.11], [-10.73, 8.85, 30.85], [-0.06, 3.41, 41.41], [-2.64, 3.69, 38.02], [0.01, 3.38, 34.14], [-2.7, 4.23, 31.03], [-10.83, 11.42, 41.41], [1.48, 5.47, 38.02], [-10.84, 11.26, 34.51], [1.32, 5.64, 30.38]], "largest_force_eV_per_A": 0.042}, "notes_on_the_results": {"warnings": ["Cu₂HgGeS₄'s bare levels, and so the dipole, are those of its partly filled plane, and may be far from a real surface's. So may the line-up, where the crystals hardly bond.", "The Fermi level has reached r²SCAN's own valence band, whose carriers hold it back, so the barriers are less sure. The edges are read just behind the relaxed atoms.", "The joined cell has rearranged, moving an atom of S in Cu₂HgGeS₄ by 2.2 Å, and another search could end elsewhere.", "The crystals have begun to react or mix, and the values include that. These atoms have lost at least half of their shortest bonds to their own crystal, and are bonded to the other: 2 S of Cu₂HgGeS₄ (from Ge to Sr).", "In the joined cell, through much of the slab of Sr, some distances between neighbours have changed by about 0.4 Å beyond any strain, so it may no longer have the structure that is named."]}, "run_times": ["structure search with the learned potential PET-MAD and D3 (172 atoms): 416 s on 16 vCPUs (AMD EPYC).", "r²SCAN+rVV10 potentials and edges of a bulk crystal in our DFT code (8 atoms): 6 s on 16 vCPUs (AMD EPYC).", "HSE06 band edges of a bulk crystal in our DFT code (8 atoms): 14 s on 16 vCPUs (AMD EPYC).", "r²SCAN+rVV10 relaxation of a slab in our DFT code, 2 runs (144 to 172 atoms): 447 to 523 s each on 16 vCPUs (AMD EPYC, Intel Xeon).", "r²SCAN+rVV10 single point of a slab in our DFT code, 2 runs (144 to 172 atoms): 344 to 939 s each on 16 vCPUs (Intel Xeon).", "r²SCAN+rVV10 relaxation of a slab in our DFT code (28 atoms): 115 s on 16 vCPUs (Intel Xeon).", "r²SCAN+rVV10 single point of a slab in our DFT code (28 atoms): 78 s on 16 vCPUs (Intel Xeon)."]}